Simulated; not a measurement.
{"material": "F-43m SiGe(110) on Pnnm InS(100)", "family": "junctions of semiconductors and insulators", "design": {"substrate": "InS", "film": "SiGe", "fit": 1}, "method": "One abrupt interface between two stoichiometric slabs in vacuum, at 0 K, with the film strained to the substrate. Indices are on the axes of each space group's standard setting. Each crystal was relaxed beforehand in r²SCAN+rVV10 in VASP. The learned potential PET-MAD ranked its faces and endings, and with D3 chose the arrangement, and but for magnetic metals and some other magnets set the film's thinning and inner displacements and each slab's far face, which DFT holds as they are. r²SCAN+rVV10 in our DFT code (PAW, 480 eV, dipole correction) relaxed up to 6 Å on each side of the interface, and the same atoms of each slab alone, for up to three pairs of endings. The values are those of the pair with the highest work of separation less the cost of its two cuts, which is the potential's less what the bare slabs gain in DFT. Band edges are those of the unstrained bulk crystals in HSE06, plus any spin–orbit shift from r²SCAN in VASP, lined up by the atoms' potentials in each slab's middle, and followed to the interface along any field there.", "check_against_measurements": {"summary": "The valence offsets were compared with published measurements on 103 pairs, whatever face was measured, and the conduction offsets on 40, many of them derived from measured gaps. They were 0.91 and 0.93 eV off (root mean square). Half of the valence offsets were within 0.38 eV, but 19 missed by over 1 eV, and the worst by 3.9 eV. Sorted afterwards, those with a face that is said to be made neutral by a partly filled plane, or with a warning of a field, did no better than predicting no change, and those with a gap of over 6 eV were about 1.2 eV off. The work and the dipole are unchecked. About a fifth of the library was added after this comparison: most of its magnets, ordered alloys and semimetals, every crystal of over 24 atoms, and those with Pr, Nd or a noble gas.", "properties": {"valence offset": {"bar": "missed, with a mean error in a change of 0.92 eV, against a bar of 0.35 and 1.76 for predicting no change", "least_change_taken_as_resolved": "0.95 eV"}, "conduction offset": {"bar": "missed, with a mean error in a change of 0.70 eV, against a bar of 0.35 and 1.42 for predicting no change", "least_change_taken_as_resolved": "0.95 eV"}}}, "known_limit": "Our DFT code often warns that a k-mesh, which is shifted off Γ, lacks the crystal's symmetry. For 107 bulk crystals with that warning, the HSE06 gaps were within 0.1 eV of VASP's. Its effect on the slabs is untested.", "warnings": ["Nothing tests how far the two crystals would react in time, or whether this interface could be grown. Other faces, endings or oxygen contents can give very different values."], "caution": "Some of these results are doubtful; see the notes after them.", "substrate": {"formula": "InS", "space_group": "Pnnm", "lattice_lengths_A": [4.488, 10.7, 3.954], "face": "(100)", "cells_in_the_ending": 1, "outer_planes_before_relaxing": "S, In at 1.6 Å, S at 2.2 Å, In at 2.7 Å (the cut goes through a plane of S₂, and leaves it partly filled, with S)", "on_the_relaxed_bare_face": "each element's outermost atom lies at a depth of 0.0 Å for S and 1.3 Å for In", "hse06_gap_eV": 1.89, "r2scan_rvv10_gap_without_spin_orbit_coupling_eV": 1.48, "spin_orbit_coupling_included": true, "bare_ionisation_energy_eV": 7.29, "bare_electron_affinity_eV": 5.4}, "film": {"formula": "SiGe", "space_group": "F-43m", "lattice_lengths_A": [5.53, 5.53, 5.53], "face": "(110)", "cells_in_the_ending": 1, "outer_planes_before_relaxing": "SiGe, SiGe at 2.0 Å", "on_the_relaxed_bare_face": "each element's outermost atom lies at a depth of 0.0 Å for Ge and 0.8 Å for Si", "note": "The lattice lengths are the unstrained crystal's, and the bare levels the strained film's.", "hse06_gap_eV": 1.01, "r2scan_rvv10_gap_without_spin_orbit_coupling_eV": 0.72, "spin_orbit_coupling_included": true, "bare_ionisation_energy_eV": 5.1, "bare_electron_affinity_eV": 4.09}, "fit": "2 cells of SiGe(110) on 1 of InS(100), with [1-10] along [001], in 42.3 Å² and 92 atoms; the film is strained by +1.1% and −3.3% in the plane and +1.1% along its normal", "values": {"valence_offset_eV": 1.56, "conduction_offset_eV": 0.68, "work_of_separation_J_per_m2": 1.23, "shortest_distance_across_A": 2.21, "interface_dipole_eV": -0.63, "alignment": "staggered (type II), with the lower conduction edge in InS and the higher valence edge in SiGe"}, "standard_errors": {}, "definitions": {"valence_offset_eV": "The film's valence edge less the substrate's.", "conduction_offset_eV": "The film's conduction edge less the substrate's.", "work_of_separation_J_per_m2": "The energy to part the interface into two relaxed slabs, with the film still strained.", "shortest_distance_across_A": "The shortest distance between an atom of the substrate and one of the film.", "interface_dipole_eV": "How far joining raises the film's levels against the substrate's, from where a common vacuum level puts them."}, "search": ["the learned potential PET-MAD, with D3's dispersion, relaxed 32 placings, and has a work of separation of 1.19 J/m² for this one", "InS ends, before relaxing and in one cell of its face, in S, In at 1.6 Å, S at 2.2 Å, In at 2.7 Å (the cut goes through a plane of S₂, and leaves it partly filled, with S)", "SiGe ends, before relaxing and in one cell of its face, in SiGe, SiGe at 2.0 Å", "the far face of SiGe, away from the interface, is capped with hydrogen, which the count of atoms includes"], "other_endings": [], "bonding": "shortest distance across 2.21 Å (Si–S, the film's atom first); contacts within 1.17 times their covalent radii and 0.7 Å of both atoms' shortest: Si–S 2.4 per nm² at 2.21 Å, Ge–S 2.4 per nm² at 2.51 Å, Si–In 2.4 per nm² at 2.72 Å, Ge–In 2.4 per nm² at 2.74 Å", "structure": {"cell_A": [[3.954, 0.0, 0.0], [0.0, 10.7, 0.0], [0.0, 0.0, 64.0]], "symbols": "S In S In In S S In In S S In In S S In In S S In In S S In In S S In In S S In In S S In In S In S Ge Si Ge Si Ge Si Ge Si Ge Si Ge Si Ge Si Ge Si Ge Si Ge Si Ge Si Ge Si H H Ge Si Ge Si Ge Si Ge Si Ge Si Ge Si Ge Si Ge Si Ge Si Ge Si Ge Si Ge Si H H", "substrate_atoms": 40, "positions_from_the_learned_potential_A": [[0.0, 6.6, 7.6], [1.98, 6.92, 8.93], [1.98, 9.19, 10.08], [1.97, 4.71, 10.8], [0.0, 9.35, 11.64], [3.95, 3.4, 11.8], [0.01, 6.92, 12.46], [3.95, 1.15, 12.94], [1.98, 6.64, 14.07], [1.98, 1.64, 14.5], [1.98, 9.06, 14.67], [1.98, 4.07, 15.14], [0.0, 9.42, 16.27], [0.0, 3.71, 16.74], [0.0, 6.99, 16.91], [0.0, 1.28, 17.39], [1.98, 6.62, 18.51], [1.98, 1.64, 18.99], [1.98, 9.06, 19.16], [1.98, 4.07, 19.63], [0.0, 9.42, 20.76], [0.0, 3.71, 21.23], [0.0, 6.99, 21.4], [0.0, 1.28, 21.88], [1.98, 6.62, 23.0], [1.98, 1.64, 23.48], [1.98, 9.06, 23.64], [1.98, 4.07, 24.12], [0.0, 9.42, 25.24], [0.0, 3.75, 25.7], [0.01, 7.24, 26.44], [3.95, 1.29, 26.28], [1.99, 6.48, 27.84], [1.97, 1.45, 27.88], [2.1, 7.8, 30.04], [1.92, 3.87, 28.68], [0.14, 7.21, 31.57], [3.9, 3.65, 30.19], [3.9, 0.82, 30.38], [1.93, 1.69, 32.24], [1.16, 1.19, 55.18], [3.14, 2.51, 55.19], [3.14, 3.84, 53.22], [1.16, 10.54, 53.23], [1.16, 1.17, 51.25], [3.14, 2.51, 51.25], [3.13, 3.84, 49.27], [1.16, 10.53, 49.27], [1.16, 1.17, 47.3], [3.13, 2.5, 47.3], [3.13, 9.19, 45.32], [1.16, 10.53, 45.32], [1.16, 1.17, 43.34], [3.13, 2.5, 43.34], [3.13, 3.84, 41.37], [1.16, 10.53, 41.37], [1.16, 1.17, 39.39], [3.13, 2.5, 39.39], [3.17, 3.9, 37.45], [1.12, 10.48, 37.45], [1.16, 1.17, 35.54], [3.1, 2.52, 35.52], [2.71, 3.73, 33.47], [1.55, 10.65, 33.53], [1.16, 0.25, 56.4], [3.14, 3.43, 56.37], [1.16, 6.54, 55.18], [3.14, 7.86, 55.19], [3.14, 9.19, 53.22], [1.16, 5.19, 53.23], [1.16, 6.52, 51.25], [3.14, 7.86, 51.25], [3.13, 9.19, 49.27], [1.16, 5.18, 49.27], [1.16, 6.52, 47.3], [3.13, 7.85, 47.3], [3.13, 3.84, 45.32], [1.16, 5.18, 45.32], [1.16, 6.52, 43.34], [3.13, 7.85, 43.34], [3.13, 9.19, 41.37], [1.16, 5.18, 41.37], [1.16, 6.52, 39.39], [3.13, 7.85, 39.39], [3.1, 9.14, 37.38], [1.19, 5.23, 37.37], [1.17, 6.47, 35.3], [3.18, 7.89, 35.31], [3.5, 9.24, 33.33], [0.75, 5.15, 33.24], [1.16, 5.6, 56.4], [3.14, 8.78, 56.37]], "relaxed_positions_A": [[0.0, 6.6, 7.6], [1.98, 6.92, 8.93], [1.98, 9.19, 10.08], [1.97, 4.71, 10.8], [0.0, 9.35, 11.64], [3.95, 3.4, 11.8], [0.01, 6.92, 12.46], [3.95, 1.15, 12.94], [1.98, 6.64, 14.07], [1.98, 1.64, 14.5], [1.98, 9.06, 14.67], [1.98, 4.07, 15.14], [0.0, 9.42, 16.27], [0.0, 3.71, 16.74], [0.0, 6.99, 16.91], [0.0, 1.28, 17.39], [1.98, 6.62, 18.51], [1.98, 1.64, 18.99], [1.98, 9.06, 19.16], [1.98, 4.07, 19.63], [0.0, 9.42, 20.76], [0.0, 3.71, 21.23], [0.0, 6.99, 21.4], [0.0, 1.28, 21.88], [1.98, 6.62, 23.0], [1.98, 1.64, 23.48], [1.98, 9.06, 23.64], [1.98, 4.07, 24.12], [0.0, 9.42, 25.24], [-0.0, 3.74, 25.68], [0.0, 7.21, 26.39], [3.94, 1.29, 26.29], [1.98, 6.49, 27.85], [1.97, 1.47, 27.87], [2.13, 7.83, 30.01], [1.91, 3.89, 28.72], [0.18, 7.25, 31.56], [3.89, 3.61, 30.21], [3.9, 0.78, 30.39], [1.95, 1.72, 32.24], [1.17, 1.19, 55.19], [3.15, 2.51, 55.2], [3.15, 3.85, 53.23], [1.17, 10.54, 53.23], [1.17, 1.17, 51.25], [3.14, 2.51, 51.26], [3.14, 3.84, 49.28], [1.16, 10.53, 49.28], [1.16, 1.17, 47.3], [3.14, 2.51, 47.3], [3.14, 9.19, 45.32], [1.16, 10.53, 45.32], [1.16, 1.17, 43.35], [3.14, 2.51, 43.35], [3.14, 3.84, 41.37], [1.16, 10.53, 41.37], [1.16, 1.17, 39.39], [3.14, 2.51, 39.39], [3.17, 3.9, 37.45], [1.13, 10.48, 37.46], [1.17, 1.16, 35.55], [3.1, 2.52, 35.53], [2.73, 3.75, 33.49], [1.56, 10.67, 33.53], [1.17, 0.26, 56.41], [3.15, 3.44, 56.37], [1.17, 6.54, 55.19], [3.15, 7.86, 55.2], [3.15, 9.2, 53.23], [1.17, 5.19, 53.23], [1.17, 6.52, 51.25], [3.14, 7.86, 51.26], [3.14, 9.19, 49.28], [1.16, 5.18, 49.28], [1.16, 6.52, 47.3], [3.14, 7.86, 47.3], [3.14, 3.84, 45.32], [1.16, 5.18, 45.32], [1.16, 6.52, 43.35], [3.14, 7.86, 43.35], [3.14, 9.19, 41.37], [1.16, 5.18, 41.37], [1.16, 6.52, 39.39], [3.14, 7.86, 39.39], [3.11, 9.14, 37.38], [1.2, 5.24, 37.37], [1.17, 6.48, 35.3], [3.19, 7.89, 35.32], [3.5, 9.26, 33.31], [0.78, 5.17, 33.21], [1.17, 5.61, 56.41], [3.15, 8.79, 56.37]], "largest_force_eV_per_A": 0.01}, "notes_on_the_results": {"warnings": ["InS's bare levels, and so the dipole, are those of its partly filled plane, and may be far from a real surface's. So may the line-up, where the crystals hardly bond.", "Alone, the slab of SiGe has states deep in its gap, as a face that isn't fully reconstructed does. Its bare levels, the dipole and the work may therefore be far from a real surface's, and so may the line-up where the crystals hardly bond.", "The joined cell has rearranged, moving an atom of In in InS by 2.9 Å, and another search could end elsewhere."]}, "run_times": ["structure search with the learned potential PET-MAD and D3 (92 atoms): 135 s on 16 vCPUs (AMD EPYC).", "r²SCAN+rVV10 potentials and edges of a bulk crystal in our DFT code, 2 runs (2 to 8 atoms): 3 to 10 s each on 16 vCPUs (AMD EPYC, Intel Xeon).", "HSE06 band edges of a bulk crystal in our DFT code, 2 runs (2 to 8 atoms): 4 to 8 s each on 16 vCPUs (AMD EPYC).", "r²SCAN+rVV10 relaxation of a slab in our DFT code, 3 runs (40 to 92 atoms): 30 to 342 s each on 16 vCPUs (AMD EPYC, Intel Xeon).", "r²SCAN+rVV10 single point of a slab in our DFT code, 3 runs (40 to 92 atoms): 27 to 123 s each on 16 vCPUs (AMD EPYC)."]}